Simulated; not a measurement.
{"title": "Ordered monolayers of R–Si(OH)₃ (R = 1H,1H,2H,2H-perfluorohexyl) on β-Si₃N₄(0001) with 6.0 OH and 6.0 NH per nm²", "method": "Plane-wave PAW DFT in VASP 6.6.1, at 0 K with no vibrations. rev-vdW-DF2 relaxed the structures, and r²SCAN+rVV10, optB88-vdW and BEEF-vdW are single points on those. The three vdW-DFs use VASP's recommended PAW datasets at 500 eV, and r²SCAN+rVV10 harder ones at 600 eV. The single points have real-space projectors, a dipole correction and on a metal a finer mesh of k-points than the relaxations. Smearing is Gaussian, of 0.15 eV on a metal and otherwise 0.03, and energies are extrapolated to none. At each density, rigid molecules with extended chains were packed from random starts, the learned potential PET-MAD-S with D3 relaxed and varied the best of those, and DFT relaxed the lowest few. The free molecule is the lowest of up to four conformers, with its chain extended.", "known_errors": "This kind of calculation missed our marks against measured monolayers, each of which was compared at its measured density, or else at the one with the lowest energy per molecule. For 33 layers the change of work function was off by 0.5 to 0.6 eV (69 to 87%, by the functional), mostly too negative, which is about as poor as guessing one value. Only 8 of those were measured from a clean face, and there rev-vdW-DF2 was off by 0.4 eV (56%). The tilts of 22 were off by 23° (109%), mostly too large. The thicknesses of 13 were off by 18%, and the densities of 18 by 19%, both mostly too small. The energies are unchecked. A second, harder search of 55 random layers found a packing over 0.1 eV lower for 3 of them, by up to 0.3 eV (16%). It moved their changes of work function, which depend strongly on the packing, by about 0.14 eV (12%) on average, and by up to 1.6 eV. Finer k-points moved 16 layers' energies by at most 0.02 eV (0.3% on average). The layer is a perfect crystal with at most three molecules in its cell, on a flat face. So small a cell can space the heads unevenly, which overstates a layer's crowding. A real layer has disordered chains, domains and pinholes, and may rebuild the face, as thiolates do on Cu, Ag and Au by binding adatoms. The search started from the stated form of the head, with acidic protons free to move, so another form may be lower. No barrier to forming the layer, or to its falling apart, was calculated. The energies leave out the entropy that a gas loses on binding, and any solvent, so they don't by themselves say which density forms. Its silanols aren't condensed with each other, as a real silane layer's partly are.", "face": {"name": "β-Si₃N₄(0001) with 6.0 OH and 6.0 NH per nm²", "made": "The slab was cut from the bulk crystal, with five atomic planes. Its lowest layers are held at the bulk's places, and their cut bonds are capped with H. Its top was annealed with the learned potential PET-MAD-S 1.6, and r²SCAN+rVV10 then chose among several forms. It keeps the lattice constants of r²SCAN+rVV10, and was relaxed again in each layer's own cell.", "caveat": "The crystal's own narrow channels run straight through the slab, to its held back. Its lowest empty level lies at its back.", "known_error": "The values are for the face as it was prepared, unless a doubt says otherwise."}, "molecule": {"formula": "C₆H₇F₉O₃Si", "smiles": "O[Si](O)(O)CCC(F)(F)C(F)(F)C(F)(F)C(F)(F)F", "R": "1H,1H,2H,2H-perfluorohexyl"}, "equation": "O–H* + R–Si(OH)₃ → O–Si(OH)₂R* + H₂O", "notation": "* marks what is on the face, and a negative energy is downhill from the clean face and the gas. A tilt is from the face's normal, and the thickness runs from the clean face's highest atom to each molecule's highest, both other than H, and is averaged over the cell's molecules. The change of work function is that of the vacuum level over the face, against that under the slab. It leaves out band bending.", "layers": [{"molecules_per_nm²": 2.0, "area_per_molecule_Å²": 50.0, "molecules_in_the_cell": 1, "k_points": "3×3", "energy_per_area_in_rev-vdW-DF2_eV_per_nm²": -2.2, "tilt_of_each_tail_degrees": [62], "thickness_Å": 6.6, "gauche_bonds_within_the_cell's_tails": 0, "each_molecule's_bonds_to_the_face_Å": ["Si–O 1.63"], "packings_relaxed_with_the_potential": 80, "DFT's_other_packings_above_it_eV_per_molecule": [0.03, 0.26]}], "structure_of_one_layer": {"molecules_per_nm²": 2.0, "cell_Å": [[6.579, 3.798, 0.0], [-6.579, 3.798, 0.0], [0.0, 0.0, 36.0]], "atoms_Å": ["Si 1.52 2.21 2.20 held", "H 1.97 1.46 1.00 held", "Si 3.91 4.01 2.20 held", "H 4.33 4.77 1.00 held", "Si 1.15 5.18 2.20 held", "H 0.28 5.16 1.00 held", "N 2.19 3.80 2.20 held", "N -0.20 2.39 2.20 held", "H -0.66 2.73 1.36 held", "N -1.97 6.22 2.20 held", "H -2.03 5.66 1.36 held", "N -4.41 2.78 2.20 held", "H -3.89 3.00 1.36 held", "Si -1.52 5.39 3.65 held", "Si -3.91 3.59 3.65 held", "Si -1.15 2.42 3.65 held", "N -2.19 3.80 3.65 held", "N 0.20 5.20 3.65 held", "N 1.97 1.37 3.65 held", "N 4.41 4.82 3.65 held", "Si 1.52 2.21 5.11", "Si 3.91 4.01 5.11", "Si 1.15 5.18 5.11", "N 2.19 3.80 5.12", "N -0.22 2.39 5.11", "N -1.96 6.21 5.11", "N -4.40 2.79 5.11", "Si -1.51 5.40 6.59", "Si -3.91 3.59 6.59", "Si -1.15 2.40 6.59", "N -2.19 3.80 6.70", "N 0.21 5.20 6.58", "N 1.99 1.39 6.56", "N 4.38 4.82 6.57", "Si 1.57 2.21 8.02", "Si 3.90 4.05 8.06", "Si 1.15 5.15 8.04", "N 2.19 3.80 8.15", "N -0.13 2.36 7.97", "H -0.63 2.66 8.82", "N -1.97 6.29 7.99", "H -2.04 5.71 8.82", "N -4.44 2.74 7.98", "H -3.80 2.86 8.77", "O 2.06 1.40 9.39", "O 4.30 4.90 9.42", "H -1.45 0.78 9.86", "O 0.24 5.18 9.46", "H 0.46 4.43 10.06", "Si -5.36 4.94 10.76", "O -6.05 6.41 11.12", "O -6.62 3.88 10.59", "C -4.21 4.29 12.08", "C -2.93 5.10 12.34", "C -2.06 4.40 13.36", "F -2.73 4.22 14.55", "F -1.74 3.12 12.90", "C -0.72 5.13 13.69", "F -0.02 5.25 12.51", "F -1.02 6.38 14.15", "C 0.22 4.44 14.73", "F -0.40 4.42 15.94", "F 0.47 3.14 14.34", "C 1.61 5.11 14.93", "F 2.28 4.45 15.91", "F 1.47 6.41 15.30", "F 2.35 5.05 13.80", "H -6.76 6.43 11.80", "H -6.48 2.97 10.20", "H -3.94 3.26 11.77", "H -4.79 4.18 13.01", "H -3.17 6.11 12.72", "H -2.34 5.23 11.42"]}, "run_times": ["rev-vdW-DF2 relaxation of a molecule in VASP, with the learned potential PET-MAD-S choosing the steps, 3 runs (26 atoms): 487 to 649 s each on 32 vCPUs (AMD EPYC, Intel Xeon).", "single points of a molecule in VASP, in rev-vdW-DF2, optB88-vdW, BEEF-vdW (26 atoms): 367 s on 32 vCPUs (Intel Xeon).", "single points of a molecule in VASP, in r²SCAN+rVV10 (26 atoms): 333 s on 32 vCPUs (AMD EPYC).", "rev-vdW-DF2 relaxation of a molecule in VASP, with the learned potential PET-MAD-S choosing the steps (3 atoms): 206 s on 8 vCPUs (AMD EPYC).", "single points of a molecule in VASP, in rev-vdW-DF2, optB88-vdW, BEEF-vdW (3 atoms): 410 s on 8 vCPUs (AMD EPYC).", "single points of a molecule in VASP, in r²SCAN+rVV10 (3 atoms): 295 s on 8 vCPUs (AMD EPYC).", "search over packings with the learned potential PET-MAD-S and D3 (73 atoms): 478 s on 16 vCPUs (Intel Xeon).", "rev-vdW-DF2 relaxation in VASP, with the learned potential PET-MAD-S choosing the steps, 3 runs (73 atoms): 388 to 453 s each on 32 vCPUs (AMD EPYC).", "rev-vdW-DF2 relaxation in VASP, with the learned potential PET-MAD-S choosing the steps, 2 runs (50 atoms): 365 to 536 s each on 16 vCPUs (AMD EPYC, Intel Xeon).", "single points in VASP, in rev-vdW-DF2, optB88-vdW, BEEF-vdW (73 atoms): 497 s on 32 vCPUs (Intel Xeon).", "single points in VASP, in r²SCAN+rVV10, 2 runs (50 to 73 atoms): 474 to 594 s each on 32 vCPUs (AMD EPYC).", "single points in VASP, in rev-vdW-DF2, with spin (73 atoms): 590 s on 32 vCPUs (AMD EPYC).", "single points in VASP, in rev-vdW-DF2, optB88-vdW, BEEF-vdW (50 atoms): 717 s on 16 vCPUs (AMD EPYC)."]}